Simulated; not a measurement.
{"material": "Pbca PdSe₂(001) on Pbam PbZrO₃(001)", "family": "junctions of semiconductors and insulators", "design": {"substrate": "PbZrO3", "film": "PdSe2", "fit": 1}, "method": "One abrupt interface between two stoichiometric slabs in vacuum, at 0 K, with the film strained to the substrate. Indices are on the axes of each space group's standard setting. Each crystal was relaxed beforehand in r²SCAN+rVV10 in VASP. The learned potential PET-MAD ranked its faces and endings, and with D3 chose the arrangement, and but for magnetic metals and some other magnets set the film's thinning and inner displacements and each slab's far face, which DFT holds as they are. r²SCAN+rVV10 in our DFT code (PAW, 480 eV, dipole correction) relaxed up to 6 Å on each side of the interface, and the same atoms of each slab alone, for up to three pairs of endings. The values are those of the pair with the highest work of separation less the cost of its two cuts, which is the potential's less what the bare slabs gain in DFT. Band edges are those of the unstrained bulk crystals in HSE06, plus any spin–orbit shift, lined up by the atoms' potentials in each slab's middle, and followed to the interface along any field there. The spin–orbit shifts of PbZrO₃ and PdSe₂ are HSE06's own, on that build. They're how far the whole zone's edges move, against the mean potential, when the coupling is turned on.", "check_against_measurements": {"summary": "The valence offsets were compared with published measurements on 103 pairs, whatever face was measured, and the conduction offsets on 40, many of them derived from measured gaps. They were 0.91 and 0.93 eV off (root mean square). Half of the valence offsets were within 0.38 eV, but 19 missed by over 1 eV, and the worst by 3.9 eV. Sorted afterwards, those with a face that is said to be made neutral by a partly filled plane, or with a warning of a field, did no better than predicting no change, and those with a gap of over 6 eV were about 1.2 eV off. The work and the dipole are unchecked. About a fifth of the library was added after this comparison: most of its magnets, ordered alloys and semimetals, every crystal of over 24 atoms, and those with Pr, Nd or a noble gas.", "properties": {"valence offset": {"bar": "missed, with a mean error in a change of 0.92 eV, against a bar of 0.35 and 1.76 for predicting no change", "least_change_taken_as_resolved": "0.95 eV"}, "conduction offset": {"bar": "missed, with a mean error in a change of 0.70 eV, against a bar of 0.35 and 1.42 for predicting no change", "least_change_taken_as_resolved": "0.95 eV"}}}, "warnings": ["Only those faces of PbZrO₃ that have small cells were tried, so it may have one of lower energy.", "Nothing tests how far the two crystals would react in time, or whether this interface could be grown. Other faces, endings or oxygen contents can give very different values."], "caution": "Some of these results are doubtful; see the notes after them.", "substrate": {"formula": "PbZrO3", "space_group": "Pbam", "lattice_lengths_A": [5.88, 11.804, 8.193], "face": "(001)", "cells_in_the_ending": 1, "outer_planes_before_relaxing": "O₄, Zr₄O₄ at 0.5 Å, Pb₄O₄ at 2.4 Å", "on_the_relaxed_bare_face": "each element's outermost atom lies at a depth of 0.0 Å for O, 0.4 Å for Zr and 2.2 Å for Pb", "hse06_gap_eV": 3.46, "r2scan_rvv10_gap_without_spin_orbit_coupling_eV": 3.12, "spin_orbit_coupling_included": true, "bare_ionisation_energy_eV": 5.81, "bare_electron_affinity_eV": 2.35}, "film": {"formula": "PdSe2", "space_group": "Pbca", "lattice_lengths_A": [5.777, 5.901, 7.745], "face": "(001)", "cells_in_the_ending": 1, "outer_planes_before_relaxing": "Se₂, Pd₂ at 0.7 Å, Se₂ at 1.4 Å", "on_the_relaxed_bare_face": "each element's outermost atom lies at a depth of 0.0 Å for Se and 0.8 Å for Pd", "note": "The lattice lengths are the unstrained crystal's, and the bare levels the strained film's.", "hse06_gap_eV": 0.6, "r2scan_rvv10_gap_without_spin_orbit_coupling_eV": 0.07, "spin_orbit_coupling_included": true, "bare_ionisation_energy_eV": 5.11, "bare_electron_affinity_eV": 4.51}, "fit": "2 cells of PdSe₂(001) on 1 of PbZrO₃(001), with [100] along [100], in 69.4 Å² and 192 atoms; the film is strained by +1.8% and +0.0% in the plane and −2.0% along its normal", "values": {"valence_offset_eV": 0.58, "conduction_offset_eV": -2.29, "work_of_separation_J_per_m2": 0.58, "shortest_distance_across_A": 2.81, "interface_dipole_eV": -0.13, "alignment": "straddling (type I), with the lower conduction edge in PdSe₂ and the higher valence edge in PdSe₂"}, "standard_errors": {"valence_offset_eV": 0.02, "conduction_offset_eV": 0.02, "shortest_distance_across_A": 0.05}, "definitions": {"valence_offset_eV": "The film's valence edge less the substrate's.", "conduction_offset_eV": "The film's conduction edge less the substrate's.", "work_of_separation_J_per_m2": "The energy to part the interface into two relaxed slabs, with the film still strained.", "shortest_distance_across_A": "The shortest distance between an atom of the substrate and one of the film.", "interface_dipole_eV": "How far joining raises the film's levels against the substrate's, from where a common vacuum level puts them.", "standard_errors": "Rough allowances for tied endings, a field in a slab, charge in r²SCAN's bands or a semimetal's gap on the k-mesh. They aren't statistical, and leave out the method's own error."}, "search": ["the learned potential PET-MAD, with D3's dispersion, relaxed 30 placings of 3 pairs of endings, and has a work of separation of 0.73 J/m² for this one", "PbZrO₃ ends, before relaxing and in one cell of its face, in O₄, Zr₄O₄ at 0.5 Å, Pb₄O₄ at 2.4 Å", "PdSe₂ ends, before relaxing and in one cell of its face, in Se₂, Pd₂ at 0.7 Å, Se₂ at 1.4 Å"], "other_endings": ["in the same DFT with PbZrO₃ ending in Zr₄O₄, O₄ at 0.5 Å, Pb₄O₄ at 2.3 Å, which ranks 0.01 J/m² behind: valence offset +0.54 eV, conduction offset −2.32 eV, dipole −0.13 eV and work of separation 0.58 J/m², with a bare ionisation energy of 5.77 eV for PbZrO₃ and Se–O nearest across (its joined cell's furthest atom, of Pb, moved 0.27 Å; less sure, for next to no gap in the joined cell)", "in the same DFT with PbZrO₃ ending in Pb₄O₄, Zr₄O₄ at 1.9 Å, O₄ at 2.3 Å, which ranks 0.21 J/m² behind: valence offset +0.50 eV, conduction offset −2.36 eV, dipole +0.23 eV and work of separation 0.38 J/m², with a bare ionisation energy of 5.37 eV for PbZrO₃ and Se–O nearest across (its joined cell's furthest atom, of Pb, moved 0.26 Å)", "another pair of endings ties with the first, in this ranking or in the potential's alone, so its values could have come first"], "bonding": "shortest distance across 2.81 Å (Se–O, the film's atom first); contacts within 1.17 times their covalent radii and 0.7 Å of both atoms' shortest: Se–Zr 5.8 per nm² at 2.96–3.01 Å", "structure": {"cell_A": [[5.88, 0.0, 0.0], [0.0, 11.804, 0.0], [0.0, 0.0, 60.48]], "symbols": "Pb Pb Pb Pb O O O O O O O O Zr Zr Zr Zr O O O O Pb Pb Pb Pb O O O O O O O O Zr Zr Zr Zr O O O O Pb Pb Pb Pb O O O O O O O O Zr Zr Zr Zr O O O O Pb Pb Pb Pb O O O O O O O O Zr Zr Zr Zr O O O O Pb Pb Pb Pb O O O O O O O O Zr Zr Zr Zr O O O O Pb Pb Pb Pb O O O O O O O O Zr Zr Zr Zr O O O O Se Se Pd Pd Se Se Se Se Pd Pd Se Se Se Se Pd Pd Se Se Se Se Pd Pd Se Se Se Se Pd Pd Se Se Se Se Pd Pd Se Se Se Se Pd Pd Se Se Se Se Pd Pd Se Se Se Se Pd Pd Se Se Se Se Pd Pd Se Se Se Se Pd Pd Se Se Se Se Pd Pd Se Se", "substrate_atoms": 120, "positions_from_the_learned_potential_A": [[0.82, 1.59, 7.28], [4.79, 10.03, 7.61], [3.76, 4.32, 7.28], [1.85, 7.67, 7.62], [1.24, 9.85, 7.58], [4.61, 2.26, 7.74], [4.18, 7.85, 7.58], [1.67, 3.64, 7.74], [0.28, 0.32, 9.17], [3.23, 5.58, 9.18], [0.26, 6.09, 9.41], [3.19, 11.62, 9.41], [4.49, 7.27, 9.55], [1.43, 4.41, 9.68], [4.36, 1.49, 9.68], [1.54, 10.44, 9.55], [5.47, 9.19, 9.69], [0.03, 3.01, 10.18], [2.97, 2.89, 10.19], [2.53, 8.52, 9.69], [1.24, 1.54, 11.67], [4.63, 10.25, 11.68], [4.18, 4.36, 11.67], [1.69, 7.46, 11.68], [1.18, 10.56, 11.61], [4.71, 1.02, 11.69], [4.12, 7.15, 11.61], [1.77, 4.88, 11.69], [0.18, 2.82, 13.45], [5.7, 8.99, 13.45], [2.76, 8.72, 13.45], [3.12, 3.09, 13.45], [1.42, 4.43, 13.72], [4.46, 7.37, 13.72], [1.52, 10.34, 13.72], [4.36, 1.47, 13.72], [0.0, 5.9, 13.9], [2.94, 0.0, 13.9], [0.0, 0.0, 14.1], [2.94, 5.9, 14.1], [1.19, 1.45, 15.76], [4.69, 10.35, 15.76], [4.13, 4.45, 15.76], [1.75, 7.35, 15.76], [1.32, 9.95, 15.76], [4.56, 1.86, 15.76], [4.26, 7.76, 15.76], [1.62, 4.04, 15.76], [0.0, 0.0, 17.42], [2.94, 5.9, 17.42], [0.0, 5.9, 17.63], [2.94, 0.0, 17.63], [4.46, 7.37, 17.81], [1.42, 4.43, 17.81], [4.36, 1.47, 17.81], [1.52, 10.34, 17.81], [5.7, 8.99, 18.07], [0.18, 2.82, 18.07], [3.12, 3.09, 18.07], [2.76, 8.72, 18.07], [1.23, 1.52, 19.86], [4.65, 10.28, 19.86], [4.17, 4.38, 19.86], [1.71, 7.42, 19.86], [1.18, 10.69, 19.86], [4.7, 1.11, 19.86], [4.12, 7.01, 19.86], [1.76, 4.79, 19.86], [0.18, 2.82, 21.64], [5.7, 8.99, 21.64], [2.76, 8.72, 21.64], [3.12, 3.09, 21.64], [1.42, 4.43, 21.91], [4.46, 7.37, 21.91], [1.52, 10.34, 21.91], [4.36, 1.47, 21.91], [0.0, 5.9, 22.09], [2.94, 0.0, 22.09], [0.0, 0.0, 22.3], [2.94, 5.9, 22.3], [1.19, 1.45, 23.96], [4.69, 10.35, 23.96], [4.13, 4.45, 23.96], [1.75, 7.35, 23.96], [1.32, 9.95, 23.96], [4.56, 1.86, 23.96], [4.26, 7.76, 23.96], [1.62, 4.04, 23.96], [0.0, 0.0, 25.61], [2.94, 5.9, 25.61], [5.87, 5.9, 25.78], [2.94, 0.01, 25.73], [4.45, 7.38, 26.02], [1.42, 4.44, 26.01], [4.36, 1.47, 26.0], [1.53, 10.34, 26.0], [5.73, 8.96, 26.3], [0.17, 2.83, 26.29], [3.12, 3.08, 26.25], [2.77, 8.72, 26.24], [1.28, 1.62, 28.21], [4.61, 10.22, 28.27], [4.25, 4.29, 28.17], [1.58, 7.54, 28.19], [1.35, 10.62, 28.06], [4.56, 1.2, 28.06], [4.19, 7.05, 28.06], [1.7, 4.74, 28.06], [0.09, 2.9, 29.82], [5.84, 8.85, 29.78], [2.89, 8.82, 29.85], [3.01, 2.99, 29.84], [1.48, 4.52, 30.03], [4.39, 7.27, 30.03], [1.51, 10.41, 30.04], [4.38, 1.41, 30.04], [5.87, 5.89, 30.1], [2.92, 0.02, 30.26], [5.83, 11.75, 30.18], [2.94, 5.89, 30.39], [3.74, 4.85, 53.2], [2.13, 7.8, 53.2], [1.49, 10.05, 52.44], [4.38, 7.1, 52.44], [5.07, 9.37, 51.8], [0.8, 6.42, 51.8], [2.13, 9.37, 49.43], [3.74, 6.42, 49.43], [4.4, 10.07, 48.74], [1.46, 7.11, 48.75], [0.79, 4.85, 48.04], [5.08, 7.8, 48.04], [3.73, 4.84, 45.66], [2.13, 7.79, 45.66], [1.46, 10.06, 44.96], [4.4, 7.11, 44.96], [5.08, 9.37, 44.25], [0.79, 6.42, 44.25], [2.14, 9.38, 41.86], [3.73, 6.43, 41.87], [4.4, 10.07, 41.15], [1.46, 7.11, 41.16], [0.79, 4.85, 40.45], [5.08, 7.8, 40.45], [3.73, 4.84, 38.07], [2.13, 7.79, 38.07], [1.46, 10.06, 37.37], [4.4, 7.11, 37.37], [5.07, 9.36, 36.68], [0.79, 6.41, 36.68], [2.16, 9.26, 34.26], [3.72, 6.31, 34.25], [4.41, 9.97, 33.57], [1.46, 7.01, 33.58], [0.79, 4.76, 32.91], [5.09, 7.73, 32.9], [3.74, 10.75, 53.2], [2.13, 1.9, 53.2], [1.49, 4.15, 52.44], [4.38, 1.19, 52.44], [5.07, 3.47, 51.8], [0.8, 0.52, 51.8], [2.13, 3.47, 49.43], [3.74, 0.52, 49.43], [4.4, 4.17, 48.74], [1.46, 1.21, 48.75], [0.79, 10.75, 48.04], [5.08, 1.9, 48.04], [3.73, 10.74, 45.66], [2.13, 1.89, 45.66], [1.46, 4.16, 44.96], [4.4, 1.21, 44.96], [5.08, 3.47, 44.25], [0.79, 0.52, 44.25], [2.14, 3.48, 41.86], [3.73, 0.53, 41.87], [4.4, 4.17, 41.15], [1.46, 1.21, 41.16], [0.79, 10.75, 40.45], [5.08, 1.9, 40.45], [3.73, 10.74, 38.07], [2.13, 1.89, 38.07], [1.46, 4.16, 37.37], [4.4, 1.21, 37.37], [5.07, 3.46, 36.68], [0.79, 0.51, 36.68], [2.16, 3.35, 34.26], [3.71, 0.41, 34.23], [4.4, 4.07, 33.58], [1.47, 1.11, 33.56], [0.79, 10.66, 32.89], [5.09, 1.84, 32.89]], "relaxed_positions_A": [[0.82, 1.59, 7.28], [4.79, 10.03, 7.61], [3.76, 4.32, 7.28], [1.85, 7.67, 7.62], [1.24, 9.85, 7.58], [4.61, 2.26, 7.74], [4.18, 7.85, 7.58], [1.67, 3.64, 7.74], [0.28, 0.32, 9.17], [3.23, 5.58, 9.18], [0.26, 6.09, 9.41], [3.19, 11.62, 9.41], [4.49, 7.27, 9.55], [1.43, 4.41, 9.68], [4.36, 1.49, 9.68], [1.54, 10.44, 9.55], [5.47, 9.19, 9.69], [0.03, 3.01, 10.18], [2.97, 2.89, 10.19], [2.53, 8.52, 9.69], [1.24, 1.54, 11.67], [4.63, 10.25, 11.68], [4.18, 4.36, 11.67], [1.69, 7.46, 11.68], [1.18, 10.56, 11.61], [4.71, 1.02, 11.69], [4.12, 7.15, 11.61], [1.77, 4.88, 11.69], [0.18, 2.82, 13.45], [5.7, 8.99, 13.45], [2.76, 8.72, 13.45], [3.12, 3.09, 13.45], [1.42, 4.43, 13.72], [4.46, 7.37, 13.72], [1.52, 10.34, 13.72], [4.36, 1.47, 13.72], [0.0, 5.9, 13.9], [2.94, 0.0, 13.9], [0.0, 0.0, 14.1], [2.94, 5.9, 14.1], [1.19, 1.45, 15.76], [4.69, 10.35, 15.76], [4.13, 4.45, 15.76], [1.75, 7.35, 15.76], [1.32, 9.95, 15.76], [4.56, 1.86, 15.76], [4.26, 7.76, 15.76], [1.62, 4.04, 15.76], [0.0, 0.0, 17.42], [2.94, 5.9, 17.42], [0.0, 5.9, 17.63], [2.94, 0.0, 17.63], [4.46, 7.37, 17.81], [1.42, 4.43, 17.81], [4.36, 1.47, 17.81], [1.52, 10.34, 17.81], [5.7, 8.99, 18.07], [0.18, 2.82, 18.07], [3.12, 3.09, 18.07], [2.76, 8.72, 18.07], [1.23, 1.52, 19.86], [4.65, 10.28, 19.86], [4.17, 4.38, 19.86], [1.71, 7.42, 19.86], [1.18, 10.69, 19.86], [4.7, 1.11, 19.86], [4.12, 7.01, 19.86], [1.76, 4.79, 19.86], [0.18, 2.82, 21.64], [5.7, 8.99, 21.64], [2.76, 8.72, 21.64], [3.12, 3.09, 21.64], [1.42, 4.43, 21.91], [4.46, 7.37, 21.91], [1.52, 10.34, 21.91], [4.36, 1.47, 21.91], [0.0, 5.9, 22.09], [2.94, 0.0, 22.09], [0.0, 0.0, 22.3], [2.94, 5.9, 22.3], [1.19, 1.45, 23.96], [4.69, 10.35, 23.96], [4.13, 4.45, 23.96], [1.75, 7.35, 23.96], [1.32, 9.95, 23.96], [4.56, 1.86, 23.96], [4.26, 7.76, 23.96], [1.62, 4.04, 23.96], [0.0, 0.0, 25.61], [2.94, 5.9, 25.61], [5.88, 5.9, 25.79], [2.94, 0.0, 25.77], [4.45, 7.36, 26.0], [1.43, 4.44, 25.99], [4.36, 1.46, 25.99], [1.52, 10.34, 25.99], [5.73, 8.95, 26.33], [0.15, 2.84, 26.32], [3.1, 3.06, 26.3], [2.78, 8.74, 26.3], [1.31, 1.62, 28.18], [4.58, 10.16, 28.2], [4.29, 4.26, 28.15], [1.59, 7.52, 28.15], [1.28, 10.68, 28.05], [4.61, 1.13, 28.06], [4.18, 7.0, 28.05], [1.7, 4.78, 28.06], [0.11, 2.89, 29.84], [5.81, 8.85, 29.81], [2.86, 8.81, 29.82], [3.04, 2.98, 29.82], [1.51, 4.51, 30.0], [4.38, 7.25, 30.01], [1.49, 10.4, 30.0], [4.39, 1.37, 30.01], [5.87, 5.87, 30.2], [2.92, 0.01, 30.29], [5.84, 11.75, 30.37], [2.93, 5.9, 30.47], [3.74, 4.83, 53.17], [2.13, 7.79, 53.17], [1.49, 10.03, 52.41], [4.38, 7.08, 52.41], [5.07, 9.35, 51.77], [0.8, 6.4, 51.77], [2.13, 9.36, 49.4], [3.74, 6.41, 49.4], [4.4, 10.05, 48.71], [1.46, 7.1, 48.72], [0.79, 4.83, 48.01], [5.08, 7.78, 48.01], [3.73, 4.82, 45.63], [2.13, 7.78, 45.63], [1.46, 10.04, 44.93], [4.4, 7.09, 44.93], [5.08, 9.36, 44.22], [0.79, 6.41, 44.22], [2.14, 9.37, 41.83], [3.73, 6.42, 41.83], [4.4, 10.05, 41.12], [1.46, 7.1, 41.13], [0.79, 4.83, 40.42], [5.08, 7.78, 40.42], [3.73, 4.82, 38.04], [2.13, 7.78, 38.04], [1.46, 10.04, 37.34], [4.4, 7.09, 37.34], [5.08, 9.34, 36.64], [0.79, 6.39, 36.64], [2.15, 9.32, 34.28], [3.72, 6.38, 34.25], [4.4, 10.04, 33.56], [1.46, 7.09, 33.57], [0.78, 4.84, 32.88], [5.08, 7.8, 32.89], [3.74, 10.74, 53.17], [2.13, 1.89, 53.17], [1.49, 4.13, 52.41], [4.38, 1.18, 52.41], [5.07, 3.45, 51.77], [0.8, 0.5, 51.77], [2.13, 3.46, 49.4], [3.74, 0.51, 49.4], [4.4, 4.15, 48.71], [1.46, 1.2, 48.72], [0.79, 10.73, 48.01], [5.08, 1.88, 48.01], [3.73, 10.72, 45.63], [2.13, 1.87, 45.63], [1.46, 4.14, 44.93], [4.4, 1.19, 44.93], [5.08, 3.45, 44.22], [0.79, 0.5, 44.22], [2.14, 3.46, 41.83], [3.73, 0.51, 41.83], [4.4, 4.15, 41.12], [1.46, 1.2, 41.13], [0.79, 10.73, 40.42], [5.08, 1.88, 40.42], [3.73, 10.72, 38.04], [2.13, 1.87, 38.04], [1.46, 4.14, 37.34], [4.4, 1.19, 37.34], [5.07, 3.44, 36.64], [0.79, 0.49, 36.64], [2.14, 3.41, 34.27], [3.71, 0.47, 34.23], [4.4, 4.14, 33.58], [1.46, 1.18, 33.54], [0.79, 10.73, 32.85], [5.08, 1.91, 32.88]], "largest_force_eV_per_A": 0.034}, "notes_on_the_results": {"warnings": ["The joined cell has next to no gap in r²SCAN, so the offsets depend on how the states there are filled.", "The comparison with measurements had no search of the whole zone, and took every spin–orbit shift from r²SCAN, so it doesn't test how the edges of PbZrO₃ and PdSe₂ are found here."]}, "run_times": ["structure search with the learned potential PET-MAD and D3 (192 atoms): 550 s on 16 vCPUs (AMD EPYC).", "r²SCAN+rVV10 potentials and edges of a bulk crystal in our DFT code, 2 runs (12 to 40 atoms): 7 to 16 s each on 16 vCPUs (AMD EPYC, Intel Xeon).", "HSE06 band edges of a bulk crystal in our DFT code (40 atoms): 50 s on 60 vCPUs (AMD EPYC).", "HSE06 band edges of a bulk crystal in our DFT code (12 atoms): 19 s on 16 vCPUs (AMD EPYC).", "r²SCAN+rVV10 relaxation of a slab in our DFT code, 7 runs (72 to 192 atoms): 148 to 2,269 s each on 16 vCPUs (AMD EPYC, Intel Xeon).", "r²SCAN+rVV10 single point of a slab in our DFT code, 7 runs (72 to 192 atoms): 51 to 556 s each on 16 vCPUs (AMD EPYC, Intel Xeon).", "HSE06 band edges of PbZrO₃, at listed points and over the zone, in our DFT code (40 atoms): 43 s on 16 vCPUs (AMD EPYC).", "HSE06 band edges of PbZrO₃ over the zone, without and with spin–orbit coupling, each started from r²SCAN, in our DFT code (40 atoms): 4,002 s on 16 vCPUs (Intel Xeon).", "HSE06 band edges of PdSe₂, at listed points and over the zone, in our DFT code (12 atoms): 21 s on 16 vCPUs (AMD EPYC).", "HSE06 band edges of PdSe₂ over the zone, without and with spin–orbit coupling, each started from r²SCAN, in our DFT code (12 atoms): 339 s on 16 vCPUs (Intel Xeon)."]}